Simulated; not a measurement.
{"formula": "Fr6At2Br3", "space_group": "C2/m", "property": "Bader charges", "method": {"name": "r²SCAN+rVV10, with Bader's analysis of the density", "program": "our DFT code", "known_error": "In our tests on over 100 crystals, our DFT code's and VASP's mean charges of an element differed by 0.01 e in the median, and by about 0.3 e at most, in perchlorates, where our DFT code's match a calculation with all the electrons."}, "notes": ["A Bader charge is not an oxidation state: in a salt it's usually smaller, and in an alloy it also counts how the atoms share the space.", "Our own script averages the atoms' charges, and gives any maximum of the density on a bond between two like atoms of a non-metal or metalloid to those atoms.", "Electrons between the atoms, as in an electride, count as an atom's unless the density has a maximum there.", "The values leave out spin–orbit coupling.", "The remaining notes are on the crystal's structure and ground state.", "Nearly all the compounds of At and Fr from which the hull is built are copies of like elements' compounds, so a missing competing phase is likelier than usual.", "Spin–orbit coupling, left out unless a result names it, is strong in At. In our r²SCAN tests it raised four astatides' formation energies by 0.2 eV per At atom, lowered KAtF₄'s by as much, and narrowed the astatides' gaps by up to 0.9 eV."], "caution": "The crystal's structure or ground state is in some doubt; see the notes after the results.", "structure": {"cell": {"a": 9.341, "b": 16.161, "c": 9.352, "beta": 109.59}, "sites": [["Fr", "4i", 0.2662, 0, 0.2735], ["Fr", "8j", 0.249, 0.1621, 0.7313], ["At", "4g", 0, 0.1652, 0], ["Br", "2c", 0, 0, 0.5], ["Br", "4h", 0, 0.3284, 0.5]], "relaxed_in": "r²SCAN+rVV10", "starting_structure": "a guess, made by putting other elements into another crystal's structure, with its cell estimated from like compounds, by learned potentials and a fit to DFT's volumes"}, "values": {"mean_charges_e": {"Fr": 0.75, "At": -0.82, "Br": -0.87}, "mean_basin_volumes_Å3": {"Fr": 53.9, "At": 70.8, "Br": 50.3}, "electrons_outside_the_atoms_per_formula_unit": 0.27}, "ground_state": {"method": "r²SCAN+rVV10", "program": "our DFT code", "energy_above_hull_meV_per_atom": 76, "magnetic_order": "ferromagnetic", "kind_of_order_is_decided_in_this_method": false}, "notes_on_the_results": {"notes": ["The density has maxima away from the nuclei, whose 0.27 electrons per formula unit belong to no atom.", "The basins leave out 7% of the cell, where the density is under 0.001 electrons per bohr³ or belongs to no atom.", "The remaining notes are on the crystal's structure and ground state.", "The magnetic order is undecided, since no order with opposed spins was tried. DFT often gives a metal weak moments that the real one lacks, so this one's may not be real."]}, "run_times": {"this_property": ["Our DFT code, r²SCAN+rVV10 single point with Bader charges (11 atoms, 135 k-points, spin-polarised): 1.8 min on 16 vCPUs (Intel Xeon)."]}}